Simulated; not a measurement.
{"formula": "Nb2Ni2In", "space_group": "P4_2/mnm", "property": "Bader charges", "method": {"name": "r²SCAN, with Bader's analysis of the density", "program": "our DFT code", "known_error": "In our tests on over 100 crystals, our DFT code's and VASP's mean charges of an element differed by 0.01 e in the median, and by about 0.3 e at most, in perchlorates, where our DFT code's match a calculation with all the electrons."}, "notes": ["Sites are numbered by element in the order of the structure's list, and are given only where an element's atoms differ by 0.05 e or more.", "A Bader charge is not an oxidation state: in a salt it's usually smaller, and in an alloy it also counts how the atoms share the space.", "Our own script averages the atoms' charges, and gives any maximum of the density on a bond between two like atoms of a non-metal or metalloid to those atoms.", "Electrons between the atoms, as in an electride, count as an atom's unless the density has a maximum there."], "values": {"mean_charges_e": {"Nb": 1.01, "Ni": -0.94, "In": -0.15}, "charges_of_unlike_sites_e": {"Nb1": 0.99, "Nb2": 1.04}, "mean_basin_volumes_Å3": {"Nb": 14.7, "Ni": 14.2, "In": 18.7}}, "structure": {"cell": {"a": 6.896, "c": 6.426}, "sites": [["Nb", "4f", 0.1445, 0.1445, 0], ["Nb", "4g", 0.3058, 0.6942, 0], ["Ni", "8j", 0.3738, 0.3738, 0.1976], ["In", "4d", 0, 0.5, 0.25]], "relaxed_in": "r²SCAN", "starting_structure": "a guess, made by putting other elements into another crystal's structure, and relaxing or resizing it with learned potentials"}, "ground_state": {"method": "r²SCAN", "program": "our DFT code", "energy_above_hull_meV_per_atom": 0, "magnetic_order": "none"}, "run_times": {"this_property": ["Our DFT code, r²SCAN single point with Bader charges (20 atoms, 288 k-points): 19 s on 16 vCPUs (AMD EPYC)."]}}